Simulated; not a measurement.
{"reaction": "Ni(PF3)3 + H2O → NiH(OH)(PF3)3", "what": "Oxidative addition in the gas: the metal inserts into the O–H bond of H2O.", "about": "One reaction of two uncharged molecules in the gas. The first is a precursor for atomic layer or chemical vapour deposition, a fragment of one or the product of its earlier exchanges, and the other a co-reactant, etchant, by-product or radical that it may meet. Such reactions run where doses overlap, and are only analogues of those on a surface. The reaction was listed by rule, so the same pair may react faster in another way, and its molecules may never have been made. Each is taken as a monomer, though some, such as BH3 and many of Al's, dimerise. Formulas show which atoms are joined, and no multiple bonds.", "method": {"program": "PySCF 2.15.1, in Gaussian basis sets with density fitting. Elements beyond Kr have scalar-relativistic core potentials, and lighter ones no relativity.", "search": "The learned potential OrbMol-v2 searched each molecule's shapes, conformers and spins. It sought the path from random guesses with the bonds half made, and by drawing the free molecules together, and followed each saddle down on both sides. Isomers of one complex are taken to interconvert freely.", "structures": "The lowest few forms of each molecule and the lowest path's saddles were relaxed in ωB97X-D3(BJ), in def2-TZVP with def2-SVP on C and H. So were that path's intermediates, and the reactants' complex and the deepest one where the potential binds them by over 34 kJ/mol, in one whole spin. That functional also gave the harmonic vibrations (by finite differences), the dipoles, the Mayer bond orders and the Hirshfeld charges, whose free atoms are spherical, spin-restricted Hartree–Fock ones.", "energies": "Single points on those structures in def2-TZVPD, with no counterpoise correction. ωB97M-V is the main method, and each molecule has the spin that is lowest in it. Open shells are unrestricted, and so is a singlet saddle, pair's complex or molecule with a partly filled d shell, where ωB97X-D3(BJ) finds that lower. Those states were tested for stability only in that functional, from which the others start. The d⁰ molecules of Cr, Ru and Os were tested too, unless a doubt says otherwise, but are taken as open shells only where all four functionals prefer that by 8 kJ/mol or more, since exact exchange favours it. Other singlet molecules are restricted and untested. r²SCAN has no exact exchange, and usually puts barriers too low. Spin–orbit coupling is left out, but for the levels of free O, OH and halogen atoms, which are from separate first-order PBE0 runs in our DFT code.", "thermal_terms": "Ideal gases at 1 bar, of rigid rotors with unscaled harmonic vibrations, each in one conformer. The entropy of modes under about 100 cm⁻¹ is damped by Grimme's formula. All the methods share these terms."}, "known_errors": ["Against measurements on small molecules, ωB97M-V missed three of our five marks. Its reaction enthalpies are off by 7 kJ/mol on average (8%) in 27 cases with no transition metal, which passed, and by 20 (24%) in 14 with one, which missed. Its 16 rates of abstraction are off threefold on average, which passed. Its 12 other rates are off twentyfold, and their changes between like cases by 106%, which missed. The worst are its only two of transition metals: Ti(NMe2)4 with NH3 is ten million times too slow, for no known reason, and Fe(CO)4 with H2, which changes spin, 20,000 times too fast. Its 20 activation energies are off by 7 kJ/mol (42%), which missed. In that order CCSD(T), which lacks that Ti case, is off by 6%, 16%, elevenfold, eightfold and 21%. Four more cases have no calculated rate. Nearly all the rates are of silanes and germanes, and none is of Mo, W, Ru, Rh or Ir, nor of an exchange between centres, a silylation, an addition to an oxo or a transfer of O.", "In 47 random cases with a rate, most of them small, a separate search from other random starts gave one over ten times higher in 1 (2%), by 300,000 times, and over ten times lower in 2.", "DFT refines only the potential's lowest saddle for a stage, unless that fails. "], "molecules": {"Ni(PF3)3": {"spin": "singlet", "dipole_D": 0.12, "symmetry_number": 6}, "H2O": {"spin": "singlet", "reacting_bonds": ["O–H 0.96 Å, order 1.00"], "dipole_D": 2.05, "symmetry_number": 2}, "NiH(OH)(PF3)3": {"spin": "singlet", "reacting_bonds": ["Ni–O 1.89 Å, order 0.75", "Ni–H 1.45 Å, order 0.77"], "charges_e": ["Ni -0.11"], "dipole_D": 1.79, "symmetry_number": 1}}, "the_parted_bond_in_the_product": "O–H 3.33 Å, order 0.05", "reaction_enthalpy_at_298_K_kJ_mol": {"ωB97M-V": 71.8, "PW6B95-D3(BJ)": 81.0, "PBE0-D3(BJ)": 76.6, "r²SCAN-D4": 47.4, "range": "33.6 kJ/mol, 49% of their mean size", "signs": "agree"}, "of_which_zero_point_kJ_mol": 1.4, "reaction_entropy_at_298_K_J_mol_K": -146.8, "ωB97M-V_reaction_free_energy_at_1_bar_kJ_mol": {"100 °C": 126.9, "200 °C": 141.8, "300 °C": 156.5, "400 °C": 171.1}, "paths": [{"whole_spin": "singlet", "tries": 240, "path": "None was found, which doesn't show that the reaction is slow.", "lowest_complexes_found": [{"what": "the reactants' complex", "enthalpy_over_the_free_reactants_at_298_K_kJ_mol": {"ωB97M-V": -48.5, "PW6B95-D3(BJ)": -40.5, "PBE0-D3(BJ)": -45.4, "r²SCAN-D4": -62.8, "range": "22.3 kJ/mol, 45% of their mean size", "signs": "agree"}, "entropy_at_298_K_J_mol_K": -131.2, "parting": ["O–H 0.97 Å, order 0.97"], "forming": ["Ni–O 2.16 Å, order 0.25", "Ni–H 2.66 Å, order 0.00"], "charge_on_the_first_reactants_atoms_e": -0.2}]}], "doubts": ["Some of these results are doubtful; see the notes after them."], "notes_on_the_results": {"doubts": ["In ωB97X-D3(BJ) NiH(OH)(PF3)3 has a singlet form at least 73 kJ/mol lower, in which a new P–O bond has formed, so it may not last."]}, "run_times": ["search over shapes, conformers and spins, with the learned potential OrbMol-v2, 3 runs (3 to 16 atoms): 13 to 74 s each on 4 vCPUs (AMD EPYC, Intel Xeon).", "ωB97X-D3(BJ) relaxations and vibrations, and single points in four functionals, in PySCF, 2 runs (13 to 16 atoms): 1,761 to 10,342 s each on 32 vCPUs (AMD EPYC).", "ωB97X-D3(BJ) relaxations and vibrations, and single points in four functionals, in PySCF (3 atoms): 18 s on 4 vCPUs (AMD EPYC).", "search for a reaction's path, with the learned potential OrbMol-v2, 2 runs (16 atoms): 500 to 739 s each on 16 vCPUs (AMD EPYC).", "ωB97X-D3(BJ) relaxation of a complex, its vibrations, and single points in four functionals, in PySCF (16 atoms): 1,609 s on 32 vCPUs (AMD EPYC)."]}